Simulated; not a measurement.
{"reaction": "Nb((CH3)3CN)(N(CH3)2)3 + CH3 → Nb(CH3C(CH2)(CH3)N)(N(CH3)2)3 + CH4", "what": "Abstraction in the gas: CH3 takes H from C.", "abbreviations": {"(CH3)3CN": "tert-butylimido, bound by N"}, "about": "One reaction of two uncharged molecules in the gas. The first is a precursor for atomic layer or chemical vapour deposition, a fragment of one or the product of its earlier exchanges, and the other a co-reactant, etchant, by-product or radical that it may meet. Such reactions run where doses overlap, and are only analogues of those on a surface. The reaction was listed by rule, so the same pair may react faster in another way, and its molecules may never have been made. Each is taken as a monomer, though some, such as BH3 and many of Al's, dimerise. Formulas show which atoms are joined, and no multiple bonds.", "method": {"program": "PySCF 2.15.1, in Gaussian basis sets with density fitting. Elements beyond Kr have scalar-relativistic core potentials, and lighter ones no relativity.", "search": "The learned potential OrbMol-v2 searched each molecule's shapes, conformers and spins. It sought the path from random guesses with the bonds half made, and by drawing the free molecules together, and followed each saddle down on both sides. Isomers of one complex are taken to interconvert freely.", "structures": "The lowest few forms of each molecule and the lowest path's saddles were relaxed in ωB97X-D3(BJ), in def2-TZVP with def2-SVP on C and H. So were that path's intermediates, and the reactants' complex and the deepest one where the potential binds them by over 34 kJ/mol, in one whole spin. That functional also gave the harmonic vibrations (by finite differences), the dipoles, the Mayer bond orders and the Hirshfeld charges, whose free atoms are spherical, spin-restricted Hartree–Fock ones.", "energies": "Single points on those structures in def2-TZVPD, with no counterpoise correction. ωB97M-V is the main method, and each molecule has the spin that is lowest in it. Open shells are unrestricted, and so is a singlet saddle, pair's complex or molecule with a partly filled d shell, where ωB97X-D3(BJ) finds that lower. Those states were tested for stability only in that functional, from which the others start. The d⁰ molecules of Cr, Ru and Os were tested too, unless a doubt says otherwise, but are taken as open shells only where all four functionals prefer that by 8 kJ/mol or more, since exact exchange favours it. Other singlet molecules are restricted and untested. r²SCAN has no exact exchange, and usually puts barriers too low. Spin–orbit coupling is left out, but for the levels of free O, OH and halogen atoms, which are from separate first-order PBE0 runs in our DFT code.", "thermal_terms": "Ideal gases at 1 bar, of rigid rotors with unscaled harmonic vibrations, each in one conformer. The entropy of modes under about 100 cm⁻¹ is damped by Grimme's formula. All the methods share these terms.", "rates": "Transition-state theory from the free reactants over each saddle, with Eckart's tunnelling. That is in series with their meeting, as hard spheres 5 Å across, and with the products' parting, by detailed balance with such a meeting (or for a single product, with its falling apart at kT/h). They're forward rates, in the limit of high pressure, with any complex in a steady state. An error of 10 kJ/mol changes one eightfold at 300 °C. The shared entropies' error can be tenfold too, and isn't in the spread."}, "known_errors": ["Against measurements on small molecules, ωB97M-V missed three of our five marks. Its reaction enthalpies are off by 7 kJ/mol on average (8%) in 27 cases with no transition metal, which passed, and by 20 (24%) in 14 with one, which missed. Its 16 rates of abstraction are off threefold on average, which passed. Its 12 other rates are off twentyfold, and their changes between like cases by 106%, which missed. The worst are its only two of transition metals: Ti(NMe2)4 with NH3 is ten million times too slow, for no known reason, and Fe(CO)4 with H2, which changes spin, 20,000 times too fast. Its 20 activation energies are off by 7 kJ/mol (42%), which missed. In that order CCSD(T), which lacks that Ti case, is off by 6%, 16%, elevenfold, eightfold and 21%. Four more cases have no calculated rate. Nearly all the rates are of silanes and germanes, and none is of Mo, W, Ru, Rh or Ir, nor of an exchange between centres, a silylation, an addition to an oxo or a transfer of O.", "In 47 random cases with a rate, most of them small, a separate search from other random starts gave one over ten times higher in 1 (2%), by 300,000 times, and over ten times lower in 2.", "DFT refines only the potential's lowest saddle for a stage, unless that fails. "], "molecules": {"Nb((CH3)3CN)(N(CH3)2)3": {"spin": "singlet", "reacting_bonds": ["C–H 1.10 Å, order 0.96"], "charges_e": ["Nb +0.78", "C -0.12"], "dipole_D": 0.88, "symmetry_number": 3}, "CH3": {"spin": "doublet", "dipole_D": 0.0, "symmetry_number": 6}, "Nb(CH3C(CH2)(CH3)N)(N(CH3)2)3": {"spin": "doublet", "charges_e": ["Nb +0.78"], "dipole_D": 1.5, "symmetry_number": 1}, "CH4": {"spin": "singlet", "reacting_bonds": ["C–H 1.10 Å, order 1.00"], "dipole_D": 0.0, "symmetry_number": 12}}, "reaction_enthalpy_at_298_K_kJ_mol": {"ωB97M-V": -4.6, "PW6B95-D3(BJ)": -9.1, "PBE0-D3(BJ)": -8.9, "r²SCAN-D4": -10.3, "range": "5.7 kJ/mol, 69% of their mean size", "signs": "agree"}, "of_which_zero_point_kJ_mol": 0.4, "reaction_entropy_at_298_K_J_mol_K": 17.9, "ωB97M-V_reaction_free_energy_at_1_bar_kJ_mol": {"100 °C": -11.1, "200 °C": -12.4, "300 °C": -13.6, "400 °C": -14.8}, "paths": [{"whole_spin": "doublet", "tries": 224, "path": "The lowest found. A lower one may exist.", "stages": [{"saddle_between": "the reactants' complex and the products' complex, by descents on the potential, whose saddle is like this one", "imaginary_mode_cm-1": "1840i", "enthalpy_over_the_free_reactants_at_298_K_kJ_mol": {"ωB97M-V": 53.3, "PW6B95-D3(BJ)": 43.8, "PBE0-D3(BJ)": 38.9, "r²SCAN-D4": 39.0, "range": "14.4 kJ/mol, 33% of their mean size", "signs": "agree"}, "of_which_zero_point_kJ_mol": -3.8, "entropy_at_298_K_J_mol_K": -125.5, "parting": ["C–H 1.33 Å, order 0.51"], "forming": ["C–H 1.36 Å, order 0.55"], "charge_on_the_first_reactants_atoms_e": 0.02, "spin_on_them": 0.52, "structure_Å": "Nb 0.00 0.00 0.00; C -3.21 -0.46 -2.48; H -3.67 0.22 -1.75; H -2.68 0.14 -3.24; H -4.01 -1.04 -2.98; C -2.22 -1.39 -1.77; C -1.57 -2.35 -2.79; H -1.05 -1.77 -3.57; H -0.83 -2.99 -2.29; H -2.33 -2.98 -3.28; C -2.93 -2.20 -0.69; H -2.25 -2.85 -0.12; H -3.37 -1.34 0.22; H -3.82 -2.74 -1.04; N -1.18 -0.60 -1.16; C 0.34 2.57 1.33; H 0.82 3.43 0.83; H -0.19 2.96 2.23; H 1.15 1.92 1.71; N -0.55 1.85 0.45; C -1.63 2.67 -0.05; H -1.25 3.54 -0.61; H -2.27 3.05 0.77; H -2.26 2.08 -0.74; C 2.08 -0.46 -2.28; H 2.58 0.39 -2.79; H 1.16 -0.70 -2.82; H 2.77 -1.33 -2.34; N 1.77 -0.14 -0.90; C 2.96 0.19 -0.12; H 2.70 0.38 0.93; H 3.47 1.09 -0.51; H 3.69 -0.64 -0.13; C 0.48 -2.48 1.60; H -0.38 -3.18 1.73; H 0.93 -2.69 0.61; H 1.23 -2.73 2.37; N 0.07 -1.09 1.68; C -0.55 -0.77 2.95; H -1.45 -1.38 3.14; H 0.15 -0.93 3.80; H -0.86 0.29 2.97; C -3.79 -0.43 1.14; H -4.73 -0.02 0.76; H -3.91 -1.01 2.07; H -2.98 0.31 1.20"}], "lowest_complexes_found": [{"what": "the reactants' complex", "enthalpy_over_the_free_reactants_at_298_K_kJ_mol": {"ωB97M-V": -4.0, "PW6B95-D3(BJ)": -4.8, "PBE0-D3(BJ)": -5.5, "r²SCAN-D4": -4.5, "range": "1.5 kJ/mol, of values near zero", "signs": "agree"}, "entropy_at_298_K_J_mol_K": -92.0, "parting": ["C–H 1.10 Å, order 0.96"], "forming": ["C–H 3.22 Å, order 0.00"], "charge_on_the_first_reactants_atoms_e": 0.0, "spin_on_them": 0.03}]}], "rates": {"°C": [100, 200, 300, 400], "log10_rate_constant_cm3_per_molecule_and_s": {"ωB97M-V": [-19.4, -18.2, -17.3, -16.6], "PW6B95-D3(BJ)": [-18.1, -17.2, -16.4, -15.9], "PBE0-D3(BJ)": [-17.4, -16.6, -16.0, -15.5], "r²SCAN-D4": [-17.5, -16.6, -16.0, -15.5], "range": [2.0, 1.6, 1.3, 1.1]}, "ωB97M-V_log10_chance_per_collision": [-10.1, -9.0, -8.1, -7.5], "ωB97M-V_limited_at_300_°C_by": "a saddle", "ωB97M-V_tunnelling_factor_at_the_highest_saddle": [14.0, 4.5, 2.7, 2.0]}, "run_times": ["search over shapes, conformers and spins, with the learned potential OrbMol-v2, 2 runs (41 to 42 atoms): 151 to 233 s each on 16 vCPUs (AMD EPYC, Intel Xeon).", "ωB97X-D3(BJ) relaxations and vibrations, and single points in four functionals, in PySCF, 2 runs (41 to 42 atoms): 7,226 to 8,097 s each on 32 vCPUs (AMD EPYC).", "search over shapes, conformers and spins, with the learned potential OrbMol-v2, 2 runs (4 to 5 atoms): 9 to 13 s each on 4 vCPUs (AMD EPYC, Intel Xeon).", "ωB97X-D3(BJ) relaxations and vibrations, and single points in four functionals, in PySCF, 2 runs (4 to 5 atoms): 15 to 17 s each on 4 vCPUs (AMD EPYC).", "search for a reaction's path, with the learned potential OrbMol-v2 (46 atoms): 2,344 s on 16 vCPUs (AMD EPYC).", "ωB97X-D3(BJ) saddle search and vibrations, and single points in four functionals, in PySCF (46 atoms): 13,941 s on 32 vCPUs (AMD EPYC).", "ωB97X-D3(BJ) relaxation of a complex, its vibrations, and single points in four functionals, in PySCF (46 atoms): 25,192 s on 32 vCPUs (Intel Xeon).", "search for a reaction's path, with the learned potential OrbMol-v2 (46 atoms): 1,645 s on 32 vCPUs (AMD EPYC)."]}